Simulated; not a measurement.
{"series": "Pairs of an interstitial Si with a defect on a site of Si in silicon, at the charge -1", "what_changes": "the partner", "about": "These values are gathered from the members' own records, and the series may have further members that aren't given here. A pair of members is compared in the methods that have both. The methods disagree on it if two put it in opposite orders, each by more than any stated margin, and it's otherwise too close to tell if one is within that margin. Signs are counted likewise. A percentage is null where the mean size is within the margin. Agreement between methods doesn't show that they're right.", "quantities": [{"quantity": "the relaxation volume with the Fermi level tied to the valence band's edge, in Å³", "methods_and_checks": ["Plane-wave PAW DFT, from supercells' stresses, with each method on its own lattice. Against measurements, and as a share of their mean size, HSE06 missed the volumes of 12 dopants in Si, Ge, GaAs and diamond by 20% on average, the pressure shifts of 16 levels in Si, Ge, GaAs and InP by 19%, and the traceless dipoles of 6 defects in Si and diamond by 26%, with every clear sign right. Most of those levels' shifts are largely the band's own. No other host was checked, and so no oxide or nitride."], "members": [{"member": "Au on a site of Si", "HSE06": 14.7, "DD-r²SCAN": 14.2, "r²SCAN": 14.0}, {"member": "B on a site of Si", "HSE06": 1.1, "DD-r²SCAN": 1.0, "r²SCAN": 0.7}, {"member": "Bi on a site of Si", "HSE06": 24.1, "DD-r²SCAN": 25.1, "r²SCAN": 25.1}], "agreement": {"margin": 0.7, "all methods": {"on_each_member's_sign": {"agree": 2, "disagree": 0, "too_close_to_tell": 1}, "on_each_pair's_order": {"agree": 3, "disagree": 0}}, "DD-r²SCAN against HSE06": {"on_each_member's_sign": {"agree": 3, "disagree": 0}, "on_each_pair's_order": {"agree": 3, "disagree": 0}, "mean_difference": 0.133, "mean_absolute_difference_as_percent_of_the_mean_size": 4.0, "mean_absolute_difference_in_changes_between_members_as_percent_of_their_mean_size": 6.5}, "r²SCAN against HSE06": {"on_each_member's_sign": {"agree": 2, "disagree": 0, "too_close_to_tell": 1}, "on_each_pair's_order": {"agree": 3, "disagree": 0}, "mean_difference": -0.0333, "mean_absolute_difference_as_percent_of_the_mean_size": 5.3, "mean_absolute_difference_in_changes_between_members_as_percent_of_their_mean_size": 7.4}}}]}